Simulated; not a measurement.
{"subject": "Diffusion of Cu along the coincidence interface of Ir(111) with N-terminated TiN(111)", "series": ["Solutes and the host's own atoms diffusing along the coincidence interface of Ir(111) with N-terminated TiN(111), in which the moving element changes", "Diffusion of Cu along interfaces of Ir (fcc), in which the liner or cap changes"], "method": "Plane-wave PAW r²SCAN, at a cutoff of 570 eV, with no spin–orbit coupling, zero-point energy, tunnelling or entropy. The periodic cell has 184 sites and one defect, 10.9 Å from its images. Its size is fixed, as are the atoms at its second interface, 12.8 Å away through the Ir and 9.0 Å on the other side. The perfect crystal's cell has 108 sites, and meshes that are about as dense. A learned potential proposed the defect's forms and the hops between them, some of several atoms at once, from 4.5 Å into the Ir, where heights are negative, to 1.0 Å beyond the interface. The guest wasn't tried on the sites of the TiN or inside that, where it may lie lower. An optimiser of ours then relaxed on r²SCAN's forces the forms that might be lowest, and the forms and saddles of the lowest routes, aiming at 0.03 eV/Å, on 4 k-points and with a Gaussian smearing of 0.25 eV. Those runs had no spin. Hops in which atoms pass from site to site in a ring round the cell were left out. Each relaxed hop was traced from end to end, in steps that move no atom by more than about 1 Å, so a short one may have no points but its ends and its top. No frequencies were calculated. Each energy is a single point on 25 k-points, with a search for lower electronic states, extrapolated from a smearing of 0.15 eV. There the program solves a few k-points and interpolates to the rest, and the search's trials take a coarser mesh. The other methods are such single points on r²SCAN's deciding structures, on 25 k-points, scaled to their own volume of Ir: PBEsol (480 eV, lengths × 0.9959) and RPBE (480 eV, lengths × 1.011). Lengths, charges and moments are r²SCAN's. A route is a chain of hops that carries Cu on without end, at least partly along the named direction, and its migration barrier is its highest point over that defect's lowest form. A guest and its vacancy or extra atom travel together, within about half the cell's width, so routes on which they part are left out. Each activation energy counts from the lowest state in its own cell, so where the interface binds the mover it can have a higher one than the crystal and still carry more. An activation energy adds the cost of forming that defect from the lowest state of Cu in the same cell, with the host's atoms taken from or given to the perfect crystal.", "known_errors": "In random cases without a gap, a second search, twice as hard and on another potential, changed the easiest direction's value by 0.03 eV on average (2% of the mean value), and by over 0.1 eV in 4 of 32, and the other direction's by 0.02 eV on average (1% of the mean value), and by over 0.1 eV in 3 of 32. In tests, mostly of metals' grain boundaries, a new search in a cell of about twice the area changed the easiest direction's value by 0.15 eV on average (8% of the mean value), and by over 0.1 eV in 7 of 12, and the other direction's by 0.13 eV on average (6% of the mean value), and by over 0.1 eV in 3 of 11. One ordered boundary or interface at 0 K isn't a real one, which is more disordered and has many routes.", "lab_check": "This sort missed its lab check, of activation energies along wires' interfaces. Differences between liners or caps were off by 0.39 eV, or 128% of their measured size. Real liners and caps are often amorphous, and ours are crystals.", "clean_interface": {"method": "r²SCAN", "surface_cells_of_wire_and_partner": [16, 13], "angle_between_their_shortest_lattice_vectors_deg": 13.9, "wire_strain_percent": 0, "partner_principal_strains_percent": [0.8, 0.8], "wire_thickness_A": 12.8, "partner_thickness_A": 8.9, "wire_atoms_in_a_full_layer": 16, "wire_atoms_added_at_the_interface": -3, "wires_outer_layers": [{"atoms": 13, "spacing_from_the_partners_first_layer_A": 1.87}], "pairs_across_the_interface": {"Ir-N": {"shortest_A": 1.98, "within_2.54_A": {"pairs_per_nm2": 12.7, "mean_A": 2.0}}, "Ir-Ti": {"shortest_A": 2.95, "within_3.61_A": {"pairs_per_nm2": 29.3, "mean_A": 3.27}}}, "work_of_separation_J_m2": 2.52, "parted_face": "The faces keep the interface's own arrangement or number of atoms, so they aren't both perfect.", "work_of_adhesion_against_a_perfect_face_J_m2": 1.86, "work_of_parting_one_layer_within_the_wire_J_m2": 4.74, "found_by": "learned potentials' searches over translations and the number of the wire's atoms, with the lowest forms relaxed in r²SCAN. The orientation and termination were chosen, and the interface was kept sharp."}, "in_the_perfect_crystal": [{"defect": "Cu on a site", "searched": {"PET-MAD": {"starts": 5, "forms": 1}, "r²SCAN": {"forms": 1}}, "forms": [{"form": "A", "Cu": {"neighbours_A": {"Ir": [2.71, 2.71, 2.71, 2.71, 2.71, 2.71, 2.72, 2.72, 2.72, 2.72, 2.72, 2.72]}, "next_atom_beyond_those_A": 3.83, "Voronoi_volume_A3": 14.2, "from_the_nearest_Ir_site_A": 0.0, "Bader_charge_e": 0.39}, "over_the_lowest_form_eV": {"r²SCAN": 0.0}}], "lowest_form_over_the_lowest_state_of_Cu_here_eV": {"r²SCAN": 0.0, "PBEsol": 0.0, "RPBE": 0.0}}, {"defect": "Cu in place of Ir, with one Ir vacancy", "searched": {"PET-MAD": {"starts": 20, "forms": 4, "paths": 6}, "r²SCAN": {"forms": 3, "paths": 2}}, "forms": [{"form": "A", "Cu": {"neighbours_A": {"Ir": [2.71, 2.71, 2.71, 2.71, 2.71, 2.72, 2.72, 2.72, 2.72, 2.72, 2.73, 2.73]}, "next_atom_beyond_those_A": 3.83, "Voronoi_volume_A3": 14.2, "from_the_nearest_Ir_site_A": 0.01, "Bader_charge_e": 0.39}, "emptiest_Ir_site_before_it_was_emptied": {"neighbours_A": {"Ir": [2.72, 2.72, 2.72, 2.72, 2.72, 2.72, 2.72, 2.72, 2.72, 2.72, 2.72, 2.72]}, "next_atom_beyond_those_A": 3.84, "Voronoi_volume_A3": 14.2}, "nearest_atom_to_that_site_now_A": 2.67, "Cu_to_that_A": 4.7, "over_the_lowest_form_eV": {"r²SCAN": 0.0}}, {"form": "B", "Cu": {"neighbours_A": {"Ir": [2.67, 2.67, 2.67, 2.67, 2.69, 2.69, 2.75, 2.75, 2.75, 2.75, 2.8]}, "next_atom_beyond_those_A": 3.74, "Voronoi_volume_A3": 15.4, "from_the_nearest_Ir_site_A": 0.09, "Bader_charge_e": 0.38}, "emptiest_Ir_site_before_it_was_emptied": {"neighbours_A": {"Ir": [2.72, 2.72, 2.72, 2.72, 2.72, 2.72, 2.72, 2.72, 2.72, 2.72, 2.72, 2.72]}, "next_atom_beyond_those_A": 3.84, "Voronoi_volume_A3": 14.2}, "nearest_atom_to_that_site_now_A": 2.63, "Cu_to_that_A": 2.63, "over_the_lowest_form_eV": {"r²SCAN": 0.06}}], "lowest_form_over_the_lowest_state_of_Cu_here_eV": {"r²SCAN": 1.66, "PBEsol": 1.9, "RPBE": 1.57}, "main_hops": [{"hop": 1, "between_forms": ["B", "B"], "atoms_that_move_A": [["Cu", 2.54]], "Cu_at_the_top": {"neighbours_A": {"Ir": [2.43, 2.43, 2.43, 2.43]}, "next_atom_beyond_those_A": 2.98, "Voronoi_volume_A3": 17.5, "Bader_charge_e": 0.39}, "top_over_its_two_ends_eV": {"r²SCAN": [0.8, 0.8]}, "top_over_the_lowest_form_eV": {"r²SCAN": 0.86}}, {"hop": 2, "between_forms": ["B", "B"], "atoms_that_move_A": [["Ir", 2.68]], "Ir_at_the_top": {"neighbours_A": {"Cu": [2.42], "Ir": [2.45, 2.5, 2.55, 2.78, 2.78, 3.09, 3.09]}, "next_atom_beyond_those_A": 3.49, "Voronoi_volume_A3": 17.7, "Bader_charge_e": 0.03}, "top_over_its_two_ends_eV": {"r²SCAN": [2.3, 2.3]}, "top_over_the_lowest_form_eV": {"r²SCAN": 2.36}}], "lowest_route_in_any_direction": {"hops_in_a_repeat": 4, "repeat_A": 2.72, "highest_hop": 2, "migration_barrier_eV": {"r²SCAN": 2.36, "PBEsol": 2.46, "RPBE": 2.24}}}, {"defect": "Cu as an interstitial, or on a site beside an interstitial Ir atom", "not_calculated": "The learned potential put this defect's forms, and any routes that it found, over 1 eV above another's."}], "at_the_interface": [{"defect": "Cu on a site", "searched": {"PET-MAD": {"starts": 45, "forms": 29}, "r²SCAN": {"forms": 4}}, "forms": [{"form": "A", "Cu": {"height_A": -0.88, "neighbours_A": {"N": [1.98]}, "next_atom_beyond_those_A": 2.54, "Voronoi_volume_A3": 16.8, "from_the_nearest_Ir_site_A": 0.14, "Bader_charge_e": 0.52}, "over_the_lowest_form_eV": {"r²SCAN": 0.0}}], "lowest_form_over_the_lowest_state_of_Cu_here_eV": {"r²SCAN": 0.23, "RPBE": 0.04}}, {"defect": "Cu in place of Ir, with one Ir vacancy", "not_calculated": "The learned potential put this defect's forms, and any routes that it found, over 1 eV above another's."}, {"defect": "Cu as an interstitial, or on a site beside an interstitial Ir atom", "searched": {"PET-MAD": {"starts": 328, "forms": 138, "paths": 660}, "r²SCAN": {"forms": 18, "paths": 16, "further_tops_looked_at": 8}}, "forms": [{"form": "A", "Cu": {"height_A": -0.97, "neighbours_A": {"N": [2.38, 2.38, 3.08], "Ir": [2.52, 2.53, 2.63, 2.64, 2.73, 2.73, 2.74, 3.05], "Ti": [2.96]}, "next_atom_beyond_those_A": 3.4, "Voronoi_volume_A3": 14.1, "from_the_nearest_Ir_site_A": 2.39, "Bader_charge_e": 0.48}, "over_the_lowest_form_eV": {"r²SCAN": 0.0}}, {"form": "B", "Cu": {"height_A": -0.99, "neighbours_A": {"N": [2.36, 2.56, 2.84], "Ir": [2.56, 2.59, 2.6, 2.63, 2.64, 2.68, 2.88, 2.94]}, "next_atom_beyond_those_A": 3.13, "Voronoi_volume_A3": 14.2, "from_the_nearest_Ir_site_A": 2.46, "Bader_charge_e": 0.47}, "over_the_lowest_form_eV": {"r²SCAN": 0.07}}, {"form": "C", "Cu": {"height_A": -0.97, "neighbours_A": {"N": [2.33, 2.44, 3.04], "Ir": [2.52, 2.55, 2.62, 2.63, 2.72, 2.75, 2.75, 3.09], "Ti": [2.94]}, "next_atom_beyond_those_A": 3.44, "Voronoi_volume_A3": 14.1, "from_the_nearest_Ir_site_A": 2.33, "Bader_charge_e": 0.48}, "host_atoms_well_off_their_sites": 1, "over_the_lowest_form_eV": {"r²SCAN": 0.07}}, {"form": "D", "Cu": {"height_A": -0.95, "neighbours_A": {"N": [2.18, 2.61], "Ir": [2.48, 2.5, 2.64, 2.67, 2.72, 2.74, 2.75]}, "next_atom_beyond_those_A": 2.94, "Voronoi_volume_A3": 13.9, "from_the_nearest_Ir_site_A": 0.39, "Bader_charge_e": 0.47}, "Ir_atom_farthest_off_a_site": {"height_A": -0.89, "neighbours_A": {"N": [2.17, 2.68, 2.71], "Cu": [2.48], "Ir": [2.63, 2.63, 2.67, 2.69, 2.71, 2.81, 2.87], "Ti": [2.84]}, "next_atom_beyond_those_A": 3.22, "Voronoi_volume_A3": 13.3, "from_the_nearest_Ir_site_A": 2.1}, "Cu_to_that_A": 2.48, "host_atoms_well_off_their_sites": 1, "over_the_lowest_form_eV": {"r²SCAN": 0.62}}, {"form": "E", "Cu": {"height_A": -0.91, "neighbours_A": {"N": [2.01]}, "next_atom_beyond_those_A": 2.57, "Voronoi_volume_A3": 13.8, "from_the_nearest_Ir_site_A": 0.11, "Bader_charge_e": 0.49}, "Ir_atom_farthest_off_a_site": {"height_A": -0.95, "neighbours_A": {"N": [2.32, 2.61, 2.63], "Cu": [2.57], "Ir": [2.58, 2.62, 2.64, 2.66, 2.67, 2.88, 2.91], "Ti": [2.87]}, "next_atom_beyond_those_A": 3.78, "Voronoi_volume_A3": 13.8, "from_the_nearest_Ir_site_A": 2.34}, "Cu_to_that_A": 2.57, "host_atoms_well_off_their_sites": 2, "over_the_lowest_form_eV": {"r²SCAN": 0.9}}, {"form": "F", "Cu": {"height_A": -0.92, "neighbours_A": {"N": [2.03]}, "next_atom_beyond_those_A": 2.57, "Voronoi_volume_A3": 14.0, "from_the_nearest_Ir_site_A": 0.09, "Bader_charge_e": 0.48}, "Ir_atom_farthest_off_a_site": {"height_A": -0.87, "neighbours_A": {"N": [2.2, 2.29]}, "next_atom_beyond_those_A": 2.56, "Voronoi_volume_A3": 14.3, "from_the_nearest_Ir_site_A": 2.37}, "Cu_to_that_A": 2.57, "host_atoms_well_off_their_sites": 2, "over_the_lowest_form_eV": {"r²SCAN": 1.03}}], "lowest_form_over_the_lowest_state_of_Cu_here_eV": {"r²SCAN": 0.0, "PBEsol": 0.0, "RPBE": 0.0}, "main_hops": [{"hop": 1, "between_forms": ["F", "E"], "atoms_that_move_A": [["Cu", 2.68]], "Cu_at_the_top": {"height_A": -0.83, "neighbours_A": {"N": [1.96]}, "next_atom_beyond_those_A": 2.44, "Voronoi_volume_A3": 15.6, "Bader_charge_e": 0.56}, "top_over_its_two_ends_eV": {"r²SCAN": [0.55, 0.68]}, "top_over_the_lowest_form_eV": {"r²SCAN": 1.58}}, {"hop": 2, "between_forms": ["F", "one that isn't listed"], "atoms_that_move_A": [["Ir", 1.94]], "Ir_at_the_top": {"height_A": -0.98, "neighbours_A": {"N": [1.95]}, "next_atom_beyond_those_A": 2.49, "Voronoi_volume_A3": 16.2, "Bader_charge_e": 0.26}, "top_over_the_lowest_form_eV": {"r²SCAN": 1.64}}, {"hop": 3, "between_forms": ["D", "E"], "atoms_that_move_A": [["Ir", 2.07]], "Ir_at_the_top": {"height_A": -0.99, "neighbours_A": {"N": [1.93]}, "next_atom_beyond_those_A": 2.47, "Voronoi_volume_A3": 16.5, "Bader_charge_e": 0.21}, "top_over_its_two_ends_eV": {"r²SCAN": [1.07, 0.79]}, "top_over_the_lowest_form_eV": {"r²SCAN": 1.69}}], "lowest_route_along_[-101]": {"hops_in_a_repeat": 13, "repeat_A": {"[-101]": 5.44, "[1-21]": 9.42}, "highest_hop": 3, "migration_barrier_eV": {"r²SCAN": 1.69, "PBEsol": 1.75, "RPBE": 1.58}}, "lowest_route_along_[1-21]": {"hops_in_a_repeat": 13, "repeat_A": {"[-101]": 5.44, "[1-21]": 9.42}, "highest_hop": 3, "migration_barrier_eV": {"r²SCAN": 1.69, "PBEsol": 1.75, "RPBE": 1.58}}}], "result": {"in the perfect crystal": {"carried_in_r²SCAN_by": "Cu in place of Ir, with one Ir vacancy", "activation_energy_eV": {"r²SCAN": 4.02, "PBEsol": 4.36, "RPBE": 3.81}}, "along [-101]": {"carried_in_r²SCAN_by": "Cu as an interstitial, or on a site beside an interstitial Ir atom", "activation_energy_eV": {"r²SCAN": 1.69, "PBEsol": 1.75, "RPBE": 1.58}}, "along [1-21]": {"carried_in_r²SCAN_by": "Cu as an interstitial, or on a site beside an interstitial Ir atom", "activation_energy_eV": {"r²SCAN": 1.69, "PBEsol": 1.75, "RPBE": 1.58}}, "segregation_energy_eV_negative_if_bound": {"r²SCAN": -0.92, "RPBE": -0.76}, "easiest_top_over_the_lowest_state_in_the_perfect_crystal_eV": {"r²SCAN": 0.77, "RPBE": 0.83}, "easiest_direction_less_the_perfect_crystal_eV": {"r²SCAN": -2.33, "PBEsol": -2.61, "RPBE": -2.23}, "with_the_segregation_energy_counted": {"about": "That difference plus the segregation energy is the change in the activation energy of the flux of Cu, while it's dilute and in equilibrium with the perfect crystal. A strongly bound one soon fills its sites, and then gains less.", "easiest_direction_less_the_perfect_crystal_eV": {"r²SCAN": -3.25, "PBEsol": -3.79, "RPBE": -2.98}, "agreement": "The methods agree on the sign. In r²SCAN, PBEsol and RPBE that flux has a lower activation energy along the interface. They span 0.81 eV, or 21% of the largest."}, "log10_rates": {"about": "The common logarithm of (kT/h) exp(−E/kT), per second, with that activation energy as E. The prefactor is assumed, and entropies and correlation are left out, so it may be off by a few powers of ten.", "at_100_C": {"easiest direction": {"r²SCAN": -9.9, "PBEsol": -10.7, "RPBE": -8.4, "spread": 2.3}, "perfect crystal": {"r²SCAN": -41.4, "PBEsol": -46.0, "RPBE": -38.6, "spread": 7.4}}, "at_400_C": {"easiest direction": {"r²SCAN": 0.5, "PBEsol": 0.0, "RPBE": 1.3, "spread": 1.3}, "perfect crystal": {"r²SCAN": -17.0, "PBEsol": -19.5, "RPBE": -15.4, "spread": 4.1}}}}, "structures": {"of": "Cu as an interstitial, or on a site beside an interstitial Ir atom, at the interface, relaxed in r²SCAN", "cell_A": [[10.8748, 0.0, 0.0], [-5.4374, 9.4178, 0.0], [0.0246, 1.0838, 21.7513]], "interface_at_z_A": 10.88, "symbols": "Ti Ti Ti Ti Ti Ti Ti Ti Ti Ti Ti Ti Ti N N N N N N N N N N N N N Ir Ir Ir Ir Ir Ir Ir Ir Ir Ir Ir Ir Ir Ir Ir Ir N N N N N N N N N N N N N Ti Ti Ti Ti Ti Ti Ti Ti Ti Ti Ti Ti Ti N N N N N N N N N N N N N Ti Ti Ti Ti Ti Ti Ti Ti Ti Ti Ti Ti Ti N N N N N N N N N N N N N Ir Ir Ir Ir Ir Ir Ir Ir Ir Ir Ir Ir Ir Ir Ir Ir Ir Ir Ir Ir Ir Ir Ir Ir Ir Ir Ir Ir Ir Ir Ir Ir Ir Ir Ir Ir Ir Ir Ir Ir Ir Ir Ir Ir Ir Ir Ir Ir Ir Ir Ir Ir Ir Ir Ir Ir Ir Ir Ir Ir Ir Ir Ir Ir Ir Ir Ir Ir Ir Ir Ir Ir Ir Ir Ir Ir Ir Cu", "lowest_form_A": [[-1.74, 6.81, 17.89], [-3.87, 8.96, 17.81], [6.26, 5.95, 17.87], [-0.41, 1.74, 17.83], [4.16, 8.18, 17.8], [3.39, 5.27, 17.8], [8.43, 3.88, 17.87], [7.55, 0.94, 17.8], [1.25, 7.51, 17.8], [0.48, 4.67, 17.81], [5.47, 3.04, 17.79], [-0.9, 9.64, 17.83], [2.5, 2.42, 17.76], [-3.46, 7.29, 18.78], [5.38, 9.48, 18.75], [4.62, 6.47, 18.8], [8.8, 2.2, 18.81], [2.51, 8.69, 18.97], [1.76, 5.81, 18.75], [6.7, 4.22, 18.77], [5.82, 1.37, 18.75], [-0.46, 7.97, 18.8], [-1.16, 5.14, 18.77], [3.79, 3.55, 18.68], [-2.59, 10.16, 18.69], [0.88, 2.96, 18.69], [5.29, 10.16, 20.67], [9.23, 3.09, 20.64], [7.95, 5.56, 20.82], [6.76, 7.88, 20.67], [-2.85, 10.26, 20.67], [1.11, 3.15, 20.68], [-0.32, 5.43, 20.66], [-1.41, 7.91, 20.64], [-0.14, 10.37, 20.66], [3.84, 3.27, 20.67], [2.39, 5.57, 20.67], [1.18, 7.92, 20.71], [2.51, 10.25, 20.71], [6.53, 3.37, 20.66], [5.17, 5.69, 20.64], [3.86, 7.93, 20.71], [8.75, 2.16, 11.78], [6.66, 4.4, 11.81], [5.91, 1.41, 11.76], [4.61, 6.56, 11.75], [3.71, 3.62, 11.67], [2.98, 0.67, 11.87], [2.56, 8.68, 11.77], [1.64, 5.75, 11.86], [0.76, 2.87, 11.81], [5.44, 9.46, 11.75], [-0.38, 7.92, 11.91], [-1.3, 5.08, 11.91], [-3.32, 7.28, 11.9], [-0.89, 3.36, 12.78], [7.9, 5.58, 12.81], [7.09, 2.69, 12.72], [5.84, 7.76, 12.77], [4.95, 4.84, 12.67], [4.24, 1.93, 12.62], [3.78, 9.91, 12.78], [2.91, 7.0, 12.75], [2.05, 4.04, 12.71], [1.27, 1.16, 12.76], [0.9, 9.16, 12.77], [-0.0, 6.23, 12.8], [-2.03, 8.43, 12.81], [8.35, 3.86, 14.12], [6.26, 6.04, 14.11], [5.43, 3.13, 14.05], [4.19, 8.21, 14.08], [3.36, 5.3, 14.06], [2.5, 2.42, 14.06], [7.53, 0.95, 14.08], [1.27, 7.48, 14.11], [0.41, 4.58, 14.12], [-0.43, 1.69, 14.08], [-0.82, 9.65, 14.1], [-1.68, 6.76, 14.16], [-3.77, 8.94, 14.11], [-1.27, 5.08, 15.33], [-3.36, 7.26, 15.33], [6.68, 4.33, 15.3], [5.4, 9.44, 15.29], [4.62, 6.54, 15.28], [3.78, 3.62, 15.22], [8.74, 2.16, 15.3], [2.53, 8.68, 15.3], [1.72, 5.8, 15.29], [0.8, 2.9, 15.27], [5.86, 1.4, 15.26], [-0.39, 7.95, 15.33], [-2.51, 10.15, 15.26], [7.94, 5.55, 16.53], [5.83, 7.73, 16.5], [5.02, 4.82, 16.46], [3.76, 9.9, 16.51], [2.93, 7.0, 16.5], [2.11, 4.11, 16.44], [7.11, 2.64, 16.49], [0.84, 9.17, 16.5], [0.02, 6.29, 16.5], [-0.84, 3.38, 16.49], [4.18, 1.92, 16.43], [-2.1, 8.45, 16.49], [1.24, 1.22, 16.45], [-4.26, 8.4, 1.11], [-0.23, 1.31, 1.11], [-1.6, 3.64, 1.15], [-2.9, 6.07, 1.15], [-1.56, 8.41, 1.11], [2.49, 1.34, 1.1], [1.11, 3.66, 1.11], [-0.2, 6.03, 1.11], [1.12, 8.41, 1.14], [5.18, 1.37, 1.11], [3.82, 3.71, 1.11], [2.49, 6.03, 1.14], [3.87, 8.4, 1.13], [7.89, 1.32, 1.11], [6.52, 3.72, 1.15], [5.22, 6.08, 1.11], [-2.95, 7.62, 3.35], [1.13, 0.56, 3.33], [-0.24, 2.9, 3.34], [-1.59, 5.26, 3.36], [-0.22, 7.62, 3.35], [3.84, 0.56, 3.34], [2.48, 2.91, 3.34], [1.14, 5.26, 3.34], [2.5, 7.62, 3.33], [6.56, 0.55, 3.32], [5.21, 2.9, 3.35], [3.86, 5.27, 3.34], [5.22, 7.62, 3.32], [9.28, 0.55, 3.33], [7.92, 2.9, 3.34], [6.58, 5.26, 3.33], [-1.58, 6.83, 5.55], [-2.96, 9.19, 5.56], [1.13, 2.13, 5.57], [-0.21, 4.48, 5.56], [1.14, 6.84, 5.56], [-0.24, 9.19, 5.56], [3.84, 2.12, 5.56], [2.5, 4.49, 5.55], [3.86, 6.83, 5.56], [2.49, 9.19, 5.56], [6.56, 2.12, 5.56], [5.21, 4.47, 5.56], [6.58, 6.82, 5.56], [5.2, 9.19, 5.56], [9.28, 2.12, 5.56], [7.94, 4.47, 5.57], [-0.2, 6.07, 7.77], [-1.63, 8.41, 7.78], [2.44, 1.37, 7.81], [1.19, 3.74, 7.78], [2.53, 6.09, 7.76], [1.12, 8.44, 7.78], [5.16, 1.36, 7.78], [3.88, 3.68, 7.75], [5.24, 5.99, 7.76], [3.86, 8.42, 7.77], [7.91, 1.32, 7.78], [6.58, 3.64, 7.79], [-2.93, 6.02, 7.77], [-4.34, 8.39, 7.78], [-0.26, 1.34, 7.78], [-1.56, 3.67, 7.78], [1.23, 5.4, 9.94], [-0.27, 7.7, 9.94], [3.62, 0.55, 9.97], [2.67, 3.04, 9.96], [2.5, 7.88, 9.94], [6.39, 0.71, 9.94], [6.68, 5.08, 9.94], [5.14, 7.43, 9.96], [-4.58, 9.86, 9.96], [8.14, 2.73, 9.95], [-1.5, 5.23, 9.94], [-3.03, 7.53, 9.94], [-0.04, 2.95, 9.95], [3.96, 5.2, 9.91]], "top_of_the_easiest_route_A": [[-1.74, 6.81, 17.89], [-3.87, 8.96, 17.81], [6.26, 5.95, 17.87], [-0.41, 1.74, 17.83], [4.16, 8.18, 17.8], [3.39, 5.27, 17.8], [8.43, 3.88, 17.87], [7.55, 0.94, 17.8], [1.25, 7.51, 17.8], [0.48, 4.67, 17.81], [5.47, 3.04, 17.79], [-0.9, 9.64, 17.83], [2.5, 2.42, 17.76], [-3.46, 7.29, 18.78], [5.38, 9.48, 18.75], [4.62, 6.47, 18.8], [8.8, 2.2, 18.81], [2.51, 8.69, 18.97], [1.76, 5.81, 18.75], [6.7, 4.22, 18.77], [5.82, 1.37, 18.75], [-0.46, 7.97, 18.8], [-1.16, 5.14, 18.77], [3.79, 3.55, 18.68], [-2.59, 10.16, 18.69], [0.88, 2.96, 18.69], [5.29, 10.16, 20.67], [9.23, 3.09, 20.64], [7.95, 5.56, 20.82], [6.76, 7.88, 20.67], [-2.85, 10.26, 20.67], [1.11, 3.15, 20.68], [-0.32, 5.43, 20.66], [-1.41, 7.91, 20.64], [-0.14, 10.37, 20.66], [3.84, 3.27, 20.67], [2.39, 5.57, 20.67], [1.18, 7.92, 20.71], [2.51, 10.25, 20.71], [6.53, 3.37, 20.66], [5.17, 5.69, 20.64], [3.86, 7.93, 20.71], [8.72, 2.2, 11.82], [6.63, 4.41, 11.8], [5.89, 1.42, 11.78], [4.58, 6.57, 11.81], [3.7, 3.6, 11.68], [2.95, 0.67, 11.85], [2.54, 8.7, 11.82], [1.63, 5.78, 11.85], [0.73, 2.87, 11.82], [5.42, 9.44, 11.71], [-0.4, 7.93, 11.9], [-1.32, 5.1, 11.92], [-3.36, 7.28, 11.87], [-0.91, 3.38, 12.8], [7.87, 5.6, 12.79], [7.06, 2.71, 12.73], [5.83, 7.77, 12.8], [4.92, 4.82, 12.64], [4.2, 1.92, 12.63], [3.75, 9.91, 12.79], [2.9, 7.01, 12.77], [2.03, 4.05, 12.68], [1.25, 1.18, 12.76], [0.88, 9.17, 12.77], [-0.02, 6.24, 12.81], [-2.06, 8.43, 12.8], [8.33, 3.87, 14.12], [6.25, 6.04, 14.11], [5.41, 3.14, 14.05], [4.18, 8.22, 14.09], [3.34, 5.31, 14.07], [2.49, 2.42, 14.06], [7.52, 0.97, 14.1], [1.25, 7.48, 14.12], [0.4, 4.59, 14.12], [-0.44, 1.7, 14.1], [-0.84, 9.66, 14.1], [-1.7, 6.76, 14.15], [-3.79, 8.94, 14.1], [-1.28, 5.09, 15.34], [-3.38, 7.27, 15.32], [6.67, 4.35, 15.29], [5.39, 9.45, 15.3], [4.61, 6.54, 15.29], [3.76, 3.62, 15.22], [8.73, 2.17, 15.31], [2.52, 8.68, 15.3], [1.7, 5.8, 15.29], [0.79, 2.92, 15.27], [5.84, 1.41, 15.27], [-0.41, 7.95, 15.33], [-2.53, 10.14, 15.26], [7.93, 5.55, 16.53], [5.82, 7.73, 16.5], [5.01, 4.82, 16.46], [3.74, 9.9, 16.51], [2.93, 7.0, 16.5], [2.1, 4.11, 16.44], [7.1, 2.64, 16.48], [0.83, 9.17, 16.5], [0.01, 6.29, 16.5], [-0.85, 3.39, 16.49], [4.17, 1.92, 16.43], [-2.11, 8.45, 16.49], [1.23, 1.22, 16.45], [-4.25, 8.4, 1.11], [-0.22, 1.31, 1.12], [-1.59, 3.64, 1.15], [-2.88, 6.06, 1.15], [-1.55, 8.41, 1.11], [2.5, 1.33, 1.1], [1.12, 3.66, 1.11], [-0.19, 6.02, 1.11], [1.13, 8.41, 1.14], [5.2, 1.36, 1.11], [3.83, 3.7, 1.11], [2.49, 6.03, 1.14], [3.87, 8.39, 1.14], [7.9, 1.32, 1.11], [6.53, 3.72, 1.14], [5.23, 6.08, 1.1], [-2.93, 7.61, 3.34], [1.13, 0.56, 3.34], [-0.23, 2.9, 3.34], [-1.57, 5.25, 3.36], [-0.2, 7.62, 3.35], [3.85, 0.56, 3.36], [2.49, 2.91, 3.34], [1.15, 5.26, 3.34], [2.51, 7.61, 3.33], [6.58, 0.55, 3.33], [5.22, 2.9, 3.33], [3.87, 5.26, 3.32], [5.24, 7.61, 3.32], [9.3, 0.54, 3.32], [7.94, 2.89, 3.34], [6.6, 5.25, 3.32], [-1.56, 6.83, 5.55], [-2.94, 9.18, 5.56], [1.15, 2.12, 5.57], [-0.19, 4.47, 5.56], [1.16, 6.83, 5.57], [-0.22, 9.19, 5.56], [3.86, 2.12, 5.55], [2.52, 4.49, 5.56], [3.88, 6.82, 5.54], [2.5, 9.18, 5.58], [6.58, 2.11, 5.56], [5.24, 4.45, 5.54], [6.6, 6.82, 5.54], [5.21, 9.17, 5.56], [9.3, 2.1, 5.57], [7.97, 4.46, 5.56], [-0.18, 6.07, 7.78], [-1.6, 8.41, 7.77], [2.48, 1.37, 7.81], [1.23, 3.74, 7.79], [2.6, 6.06, 7.79], [1.12, 8.41, 7.78], [5.19, 1.35, 7.78], [3.92, 3.67, 7.74], [5.32, 5.97, 7.71], [3.89, 8.33, 7.79], [7.92, 1.29, 7.8], [6.62, 3.64, 7.78], [-2.9, 6.02, 7.76], [-4.29, 8.38, 7.74], [-0.22, 1.31, 7.79], [-1.52, 3.68, 7.76], [1.23, 5.39, 9.94], [-0.34, 7.7, 9.93], [3.66, 0.57, 9.97], [2.76, 3.12, 9.93], [3.83, 9.86, 9.91], [6.39, 0.76, 9.96], [6.67, 5.1, 9.92], [4.38, 6.65, 9.89], [-4.47, 9.8, 9.95], [8.13, 2.8, 9.95], [-1.49, 5.22, 9.94], [-3.04, 7.54, 9.92], [0.02, 2.93, 9.94], [2.21, 7.88, 10.06]]}, "run_times": ["search for forms and paths on the learned potential PET-MAD, 20 runs (107 to 185 atoms): 2 to 3,442 s each on 8 vCPUs (AMD EPYC, Intel Xeon).", "search for forms and paths on the learned potential PET-MAD, 2 runs (183 to 185 atoms): 6,688 to 15,204 s each on 16 vCPUs (AMD EPYC).", "force constants on the learned potential PET-MAD, from which DFT's optimiser starts, 14 runs (184 to 185 atoms): 60 to 325 s each on 8 vCPUs (AMD EPYC, Intel Xeon).", "r²SCAN relaxations of forms, paths and saddles in the DFT code, 18 runs (184 to 185 atoms): 14 to 191 s each on one H100.", "r²SCAN single point, with a search for lower electronic states, in the DFT code, 10 runs (184 to 185 atoms): 56 to 77 s each on one H100.", "PBEsol stresses of the perfect crystal, for its lattice, in the DFT code (1 atoms): 5 s on 16 vCPUs (AMD EPYC).", "PBEsol single point, with a search for lower electronic states, in the DFT code, 7 runs (107 to 185 atoms): 23 to 42 s each on one H100.", "RPBE stresses of the perfect crystal, for its lattice, in the DFT code (1 atoms): 5 s on 16 vCPUs (AMD EPYC).", "RPBE single point, with a search for lower electronic states, in the DFT code, 7 runs (107 to 185 atoms): 25 to 39 s each on one H100.", "r²SCAN single point, with a search for lower electronic states, in the DFT code, 2 runs (108 to 184 atoms): 49 to 69 s each on one H200.", "PBEsol single point, with a search for lower electronic states, in the DFT code, 2 runs (108 to 184 atoms): 20 to 37 s each on one H200.", "RPBE single point, with a search for lower electronic states, in the DFT code, 2 runs (108 to 184 atoms): 27 to 37 s each on one H200.", "r²SCAN relaxations of forms, paths and saddles in the DFT code, 5 runs (107 to 108 atoms): 470 to 850 s each on 8 vCPUs (AMD EPYC 9755).", "r²SCAN single point, with a search for lower electronic states, in the DFT code, 5 runs (107 to 108 atoms): 399 to 514 s each on 16 vCPUs (AMD EPYC)."]}